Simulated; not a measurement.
{"step": "AlH2(acac)* → AlH(acac)* + H*", "abbreviations": {"acac": "acetylacetonate, C5H7O2"}, "face": "Ir(111)", "method": "r²SCAN+rVV10 single points in two plane-wave PAW programs, our DFT code and VASP 6.6.1 (at 600 eV, mostly on its GW or hard potentials, with real-space projectors and from a rough start in RPBE), on a saddle and the minima on its two sides, as rev-vdW-DF2 made them from a learned potential's path. They share the slab of 96 atoms, the k-mesh and the smearing. Both values are without spin, so that they can be compared. rev-vdW-DF2 found no moment at the saddle, though r²SCAN may have a lower, magnetic state. The minima needn't be the lowest states of the reactants and products, and a star marks what is adsorbed. This tests the programs, and says nothing of the functional's own error.", "bonded": {"before": "Al to 3 Ir; H to 1 Ir (×2)", "top": "Al to 3 Ir; H to 1 Ir (×2)", "after": "Al to 3 Ir; H to 1 Ir; H to 2 Ir"}, "top_above_the_minimum_before_it_eV": {"our DFT code": 0.1}, "top_above_the_minimum_after_it_eV": {"our DFT code": -0.001}, "failures": ["VASP, before: Its self-consistent calculation didn't converge in its time.", "VASP, after: Its self-consistent calculation didn't converge in its time."], "run_times": ["r²SCAN+rVV10 single point on a slab in our DFT code, with a search for lower electronic states, 3 runs (113 atoms): 314 to 837 s each on 16 vCPUs (AMD EPYC, Intel Xeon)."]}